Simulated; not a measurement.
{"material": "Pmc2₁ InGaN₂(010) [wurtzite (10-10)] on R-3 MgPSe₃(0001)", "family": "junctions of semiconductors and insulators", "design": {"substrate": "MgPSe3", "film": "InGaN2", "fit": 1}, "method": "One abrupt interface between two stoichiometric slabs in vacuum, at 0 K, with the film strained to the substrate. Indices are on the axes of each space group's standard setting. Each crystal was relaxed beforehand in r²SCAN+rVV10 in VASP. The learned potential PET-MAD ranked its faces and endings, and with D3 chose the arrangement, and but for magnetic metals and some other magnets set the film's thinning and inner displacements and each slab's far face, which DFT holds as they are. r²SCAN+rVV10 in our DFT code (PAW, 480 eV, dipole correction) relaxed up to 6 Å on each side of the interface, and the same atoms of each slab alone, for up to three pairs of endings. The values are those of the pair with the highest work of separation less the cost of its two cuts, which is the potential's less what the bare slabs gain in DFT. Band edges are those of the unstrained bulk crystals in HSE06, plus any spin–orbit shift from r²SCAN in VASP, lined up by the atoms' potentials in each slab's middle, and followed to the interface along any field there.", "check_against_measurements": {"summary": "The valence offsets were compared with published measurements on 103 pairs, whatever face was measured, and the conduction offsets on 40, many of them derived from measured gaps. They were 0.91 and 0.93 eV off (root mean square). Half of the valence offsets were within 0.38 eV, but 19 missed by over 1 eV, and the worst by 3.9 eV. Sorted afterwards, those with a face that is said to be made neutral by a partly filled plane, or with a warning of a field, did no better than predicting no change, and those with a gap of over 6 eV were about 1.2 eV off. The work and the dipole are unchecked. About a fifth of the library was added after this comparison: most of its magnets, ordered alloys and semimetals, every crystal of over 24 atoms, and those with Pr, Nd or a noble gas.", "properties": {"valence offset": {"bar": "missed, with a mean error in a change of 0.92 eV, against a bar of 0.35 and 1.76 for predicting no change", "least_change_taken_as_resolved": "0.95 eV"}, "conduction offset": {"bar": "missed, with a mean error in a change of 0.70 eV, against a bar of 0.35 and 1.42 for predicting no change", "least_change_taken_as_resolved": "0.95 eV"}}}, "known_limit": "Our DFT code often warns that a k-mesh, which is shifted off Γ, lacks the crystal's symmetry. For 107 bulk crystals with that warning, the HSE06 gaps were within 0.1 eV of VASP's. Its effect on the slabs is untested.", "warnings": ["Under this face, InGaN₂'s ordered cell has planes with unlike shares of In and Ga, where a random alloy's are alike. So its bare levels and the values belong to this ordering and ending, and needn't be the alloy's.", "InGaN₂ is a small ordered cell, which stands for a crystal whose mixed atoms are usually disordered. Its gap and band edges may differ from a random one's by a few tenths of an eV.", "Nothing tests how far the two crystals would react in time, or whether this interface could be grown. Other faces, endings or oxygen contents can give very different values."], "substrate": {"formula": "MgPSe3", "space_group": "R-3", "lattice_lengths_A": [6.392, 6.392, 20.19], "face": "(0001)", "cells_in_the_ending": 1, "outer_planes_before_relaxing": "Se₃, P at 0.6 Å, Mg₂ at 1.7 Å, P at 2.8 Å", "on_the_relaxed_bare_face": "each element's outermost atom lies at a depth of 0.0 Å for Se, 0.6 Å for P and 1.7 Å for Mg", "hse06_gap_eV": 3.0, "r2scan_rvv10_gap_without_spin_orbit_coupling_eV": 2.45, "spin_orbit_coupling_included": true, "bare_ionisation_energy_eV": 6.61, "bare_electron_affinity_eV": 3.61}, "film": {"formula": "InGaN2", "space_group": "Pmc2_1", "lattice_lengths_A": [3.341, 5.848, 5.45], "face": "(010)", "cells_in_the_ending": 1, "outer_planes_before_relaxing": "InN, GaN at 1.0 Å, GaN at 2.8 Å", "on_the_relaxed_bare_face": "each element's outermost atom lies at a depth of 0.0 Å for N, 0.2 Å for In and 0.9 Å for Ga", "note": "The lattice lengths are the unstrained crystal's, and the bare levels the strained film's.", "hse06_gap_eV": 1.59, "r2scan_rvv10_gap_without_spin_orbit_coupling_eV": 0.82, "spin_orbit_coupling_included": true, "bare_ionisation_energy_eV": 5.89, "bare_electron_affinity_eV": 4.3}, "fit": "2 cells of InGaN₂(010) on 1 of MgPSe₃(0001), with [101] along [1-210], in 35.4 Å² and 94 atoms; the film is strained by +1.6% and −4.3% in the plane and +1.2% along its normal", "values": {"valence_offset_eV": 0.91, "conduction_offset_eV": -0.49, "work_of_separation_J_per_m2": 0.49, "shortest_distance_across_A": 2.87, "interface_dipole_eV": 0.2, "alignment": "straddling (type I), with the lower conduction edge in InGaN₂ and the higher valence edge in InGaN₂"}, "standard_errors": {}, "definitions": {"valence_offset_eV": "The film's valence edge less the substrate's.", "conduction_offset_eV": "The film's conduction edge less the substrate's.", "work_of_separation_J_per_m2": "The energy to part the interface into two relaxed slabs, with the film still strained.", "shortest_distance_across_A": "The shortest distance between an atom of the substrate and one of the film.", "interface_dipole_eV": "How far joining raises the film's levels against the substrate's, from where a common vacuum level puts them."}, "search": ["the learned potential PET-MAD, with D3's dispersion, relaxed 32 placings of 2 pairs of endings, and has a work of separation of 0.55 J/m² for this one", "MgPSe₃ ends, before relaxing and in one cell of its face, in Se₃, P at 0.6 Å, Mg₂ at 1.7 Å, P at 2.8 Å", "InGaN₂ ends, before relaxing and in one cell of its face, in InN, GaN at 1.0 Å, GaN at 2.8 Å", "InGaN₂'s indices are on its ordered cell's axes, and its (010) is the (10-10) face of its parent wurtzite"], "other_endings": ["in the same DFT with InGaN₂ ending in GaN, InN at 1.0 Å, which ranks 0.12 J/m² behind: valence offset +0.17 eV, conduction offset −1.24 eV, dipole +0.24 eV and work of separation 0.40 J/m², with a bare ionisation energy of 6.67 eV for InGaN₂ and N–Se nearest across (its joined cell's furthest atom, of Ga, moved 0.35 Å)"], "bonding": "shortest distance across 2.87 Å (N–Se, the film's atom first); contacts within 1.17 times their covalent radii and 0.7 Å of both atoms' shortest: none", "structure": {"cell_A": [[6.392, 0.0, 0.0], [-3.196, 5.535, 0.0], [0.0, 0.0, 56.0]], "symbols": "Se Se Se P Mg Mg P Se Se Se Se Se Se P Mg Mg P Se Se Se Se Se Se P Mg Mg P Se Se Se In N Ga N N Ga N In In N Ga N N Ga N In In N Ga N N Ga N In In N Ga N N Ga N In In N Ga N N Ga N In In N Ga N N Ga N In In N Ga N N Ga N In In N Ga N N Ga N In", "substrate_atoms": 30, "positions_from_the_learned_potential_A": [[4.24, 3.67, 7.47], [4.25, 0.02, 7.47], [1.08, 1.84, 7.47], [3.19, 1.84, 8.07], [-0.0, 3.69, 9.18], [6.39, 0.0, 9.2], [3.2, 1.85, 10.29], [2.15, 0.02, 10.89], [2.13, 3.67, 10.89], [5.3, 1.86, 10.9], [1.04, 1.84, 14.18], [-2.12, 3.72, 14.18], [1.09, 5.51, 14.18], [0.0, 0.0, 14.78], [3.2, 1.85, 15.87], [0.0, 3.69, 15.92], [3.2, 5.54, 17.0], [2.16, 3.7, 17.6], [5.32, 1.82, 17.6], [2.11, 0.02, 17.6], [1.07, 5.51, 20.91], [1.07, 1.88, 20.9], [-2.09, 3.7, 20.9], [0.01, 3.69, 21.54], [0.01, 0.03, 22.55], [3.24, 1.84, 22.54], [-0.03, 3.64, 23.76], [5.31, 1.81, 24.36], [-1.09, 5.5, 24.32], [2.14, 3.64, 24.25], [4.2, 1.0, 48.26], [2.45, 2.0, 48.53], [1.19, 0.89, 47.63], [-0.49, 1.86, 47.4], [1.91, 0.47, 45.79], [0.39, 5.04, 45.59], [0.13, 3.35, 44.68], [2.01, 2.26, 44.66], [4.39, 0.88, 42.63], [2.51, 1.97, 42.58], [1.2, 0.88, 41.62], [-0.48, 1.85, 41.5], [1.91, 0.47, 39.86], [0.4, 5.03, 39.74], [0.11, 3.35, 38.78], [1.99, 2.26, 38.73], [4.39, 0.88, 36.71], [2.51, 1.97, 36.66], [1.2, 0.88, 35.7], [-0.48, 1.85, 35.58], [1.91, 0.47, 33.94], [0.4, 5.03, 33.82], [0.11, 3.35, 32.86], [1.99, 2.26, 32.81], [4.4, 0.87, 30.78], [2.52, 1.96, 30.75], [1.19, 0.89, 29.82], [-0.49, 1.85, 29.67], [1.92, 0.48, 28.03], [0.41, 5.02, 27.84], [0.06, 3.37, 26.95], [1.85, 2.36, 27.08], [-0.6, 3.76, 48.26], [-2.34, 4.77, 48.53], [2.79, 3.66, 47.63], [1.11, 4.62, 47.4], [3.51, 3.24, 45.79], [-1.21, 2.27, 45.59], [4.92, 0.58, 44.68], [-2.78, 5.03, 44.66], [-0.4, 3.65, 42.63], [-2.28, 4.74, 42.58], [2.8, 3.65, 41.62], [1.11, 4.62, 41.5], [3.51, 3.23, 39.86], [-1.2, 2.26, 39.74], [4.91, 0.58, 38.78], [-2.8, 5.03, 38.73], [-0.4, 3.65, 36.71], [-2.28, 4.74, 36.66], [2.8, 3.65, 35.7], [1.11, 4.62, 35.58], [3.51, 3.23, 33.94], [-1.2, 2.26, 33.82], [4.91, 0.58, 32.86], [-2.8, 5.03, 32.81], [-0.4, 3.64, 30.78], [-2.27, 4.73, 30.75], [2.79, 3.65, 29.82], [1.11, 4.62, 29.67], [3.51, 3.23, 28.03], [-1.2, 2.25, 27.84], [4.89, 0.58, 26.96], [-2.9, 5.11, 27.07]], "relaxed_positions_A": [[4.24, 3.67, 7.47], [4.25, 0.02, 7.47], [1.08, 1.84, 7.47], [3.19, 1.84, 8.07], [-0.0, 3.69, 9.18], [6.39, 0.0, 9.2], [3.2, 1.85, 10.29], [2.15, 0.02, 10.89], [2.13, 3.67, 10.89], [5.3, 1.86, 10.9], [1.04, 1.84, 14.18], [-2.12, 3.72, 14.18], [1.09, 5.51, 14.18], [0.0, 0.0, 14.78], [3.2, 1.85, 15.87], [0.0, 3.69, 15.92], [3.2, 5.54, 17.0], [2.16, 3.7, 17.6], [5.32, 1.82, 17.6], [2.11, 0.02, 17.6], [1.06, 5.52, 20.88], [1.06, 1.88, 20.9], [-2.09, 3.7, 20.9], [0.01, 3.7, 21.55], [-0.0, 0.03, 22.56], [3.24, 1.83, 22.56], [-0.04, 3.62, 23.79], [5.3, 1.8, 24.38], [-1.09, 5.5, 24.31], [2.14, 3.63, 24.25], [4.2, 1.0, 48.27], [2.46, 2.0, 48.54], [1.19, 0.89, 47.64], [-0.48, 1.86, 47.41], [1.92, 0.47, 45.8], [0.4, 5.04, 45.6], [0.14, 3.34, 44.7], [2.02, 2.26, 44.67], [4.4, 0.88, 42.64], [2.52, 1.97, 42.59], [1.21, 0.88, 41.63], [-0.48, 1.85, 41.51], [1.92, 0.46, 39.87], [0.41, 5.03, 39.75], [0.12, 3.35, 38.79], [2.0, 2.26, 38.74], [4.4, 0.88, 36.72], [2.52, 1.97, 36.67], [1.21, 0.88, 35.71], [-0.48, 1.85, 35.59], [1.92, 0.46, 33.95], [0.41, 5.03, 33.83], [0.12, 3.35, 32.87], [2.0, 2.26, 32.82], [4.41, 0.87, 30.79], [2.53, 1.96, 30.75], [1.2, 0.89, 29.83], [-0.48, 1.85, 29.66], [1.93, 0.48, 28.04], [0.41, 5.02, 27.84], [0.06, 3.37, 26.93], [1.85, 2.36, 27.11], [-0.59, 3.76, 48.27], [-2.33, 4.77, 48.54], [2.79, 3.66, 47.64], [1.12, 4.62, 47.41], [3.52, 3.24, 45.8], [-1.2, 2.27, 45.6], [4.93, 0.58, 44.7], [-2.78, 5.03, 44.67], [-0.4, 3.65, 42.64], [-2.28, 4.74, 42.59], [2.81, 3.64, 41.63], [1.12, 4.62, 41.51], [3.52, 3.23, 39.87], [-1.19, 2.26, 39.75], [4.92, 0.58, 38.79], [-2.79, 5.03, 38.74], [-0.4, 3.65, 36.72], [-2.28, 4.74, 36.67], [2.81, 3.64, 35.71], [1.12, 4.62, 35.59], [3.52, 3.23, 33.95], [-1.19, 2.26, 33.83], [4.92, 0.58, 32.87], [-2.79, 5.03, 32.82], [-0.39, 3.64, 30.79], [-2.27, 4.73, 30.75], [2.79, 3.65, 29.83], [1.12, 4.61, 29.66], [3.52, 3.23, 28.03], [-1.19, 2.25, 27.85], [4.89, 0.58, 26.95], [-2.91, 5.11, 27.09]], "largest_force_eV_per_A": 0.052}, "run_times": ["structure search with the learned potential PET-MAD and D3 (94 atoms): 200 s on 16 vCPUs (AMD EPYC).", "r²SCAN+rVV10 potentials and edges of a bulk crystal in our DFT code, 2 runs (8 to 10 atoms): 4 to 7 s each on 16 vCPUs (AMD EPYC).", "HSE06 band edges of a bulk crystal in our DFT code, 2 runs (8 to 10 atoms): 19 to 22 s each on 16 vCPUs (AMD EPYC, Intel Xeon).", "r²SCAN+rVV10 relaxation of a slab in our DFT code, 5 runs (30 to 94 atoms): 34 to 279 s each on 16 vCPUs (AMD EPYC, Intel Xeon).", "r²SCAN+rVV10 single point of a slab in our DFT code, 5 runs (30 to 94 atoms): 26 to 142 s each on 16 vCPUs (Intel Xeon)."]}